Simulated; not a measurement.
{"series": "Adsorption of NO on β-Ga₂O₃(010)", "what_changes": "how the surface is ended", "about": "These values are gathered from the members' own records, and the series may have further members that aren't given here. A pair of members is compared in the methods that have both. The methods disagree on it if two put it in opposite orders, each by more than any stated margin, and it's otherwise too close to tell if one is within that margin. Signs are counted likewise. A percentage is null where the mean size is within the margin. Agreement between methods doesn't show that they're right.", "quantities": [{"quantity": "adsorption energy, in eV", "methods_and_checks": ["Plane-wave PAW DFT, with one adsorbate in a periodic slab's cell. A learned potential proposed the poses, r²SCAN+rVV10 relaxed the best, and the other functionals took its lowest structure, which they relaxed again on metals and left as it was elsewhere, so another form may be lower in them. Each value is for the lowest structure found in which the adsorbate stays whole, counted from the clean slab and the free adsorbate, and is negative for binding. A member that reacted in every start, or in effect in its lowest structure, is missing. Reactions weren't searched for and no barrier was calculated, so a member with no remark on a lower product may be only metastable too. Members can also differ in their cell, as each one's coverage shows, and unlike surfaces in their slab's thickness and in how fully they're ended."], "members": [{"member": "bare β-Ga₂O₃(010)", "note": "0.7 per nm²; N bonded to the surface's O at 1.31 Å, with 2 Ga–O bonds of the slab opened; counted from a metastable form of the clean slab; its class is unchecked against measurements", "r²SCAN+rVV10": -0.92, "rev-vdW-DF2": -0.78, "RPBE-D3": -0.43, "HSE06-D3": -0.76, "ωB97M-V": -0.65}, {"member": "fluorinated β-Ga₂O₃(010), with 2.9 terminal F and 8.7 bridging F per nm²", "note": "0.7 per nm²; N bonded to the surface's Ga at 2.26 Å; counted from a metastable form of the clean slab; its class is unchecked against measurements", "r²SCAN+rVV10": -0.75, "rev-vdW-DF2": -0.65, "RPBE-D3": -0.5, "HSE06-D3": -0.56, "ωB97M-V": -0.6}, {"member": "hydroxylated β-Ga₂O₃(010), with 5.8 terminal OH and 5.8 bridging OH per nm²", "note": "0.7 per nm²; N partly bonded to the surface's Ga at 2.46 Å, hydrogen-bonded; counted from a metastable form of the clean slab; its class is unchecked against measurements", "r²SCAN+rVV10": -0.37, "rev-vdW-DF2": -0.28, "RPBE-D3": -0.2, "HSE06-D3": -0.22, "ωB97M-V": -0.26}], "agreement": {"margin": 0.05, "all methods": {"on_each_member's_sign": {"agree": 3, "disagree": 0}, "on_each_pair's_order": {"agree": 2, "disagree": 1}}, "rev-vdW-DF2 against r²SCAN+rVV10": {"on_each_member's_sign": {"agree": 3, "disagree": 0}, "on_each_pair's_order": {"agree": 3, "disagree": 0}, "mean_difference": 0.11, "mean_absolute_difference_as_percent_of_the_mean_size": 16.2, "mean_absolute_difference_in_changes_between_members_as_percent_of_their_mean_size": 9.1}, "RPBE-D3 against r²SCAN+rVV10": {"on_each_member's_sign": {"agree": 3, "disagree": 0}, "on_each_pair's_order": {"agree": 2, "disagree": 1}, "mean_difference": 0.303, "mean_absolute_difference_as_percent_of_the_mean_size": 44.6, "mean_absolute_difference_in_changes_between_members_as_percent_of_their_mean_size": 58.2}, "HSE06-D3 against r²SCAN+rVV10": {"on_each_member's_sign": {"agree": 3, "disagree": 0}, "on_each_pair's_order": {"agree": 3, "disagree": 0}, "mean_difference": 0.167, "mean_absolute_difference_as_percent_of_the_mean_size": 24.5, "mean_absolute_difference_in_changes_between_members_as_percent_of_their_mean_size": 7.3}, "ωB97M-V against r²SCAN+rVV10": {"on_each_member's_sign": {"agree": 3, "disagree": 0}, "on_each_pair's_order": {"agree": 2, "disagree": 0, "too_close_to_tell": 1}, "mean_difference": 0.177, "mean_absolute_difference_as_percent_of_the_mean_size": 26.0, "mean_absolute_difference_in_changes_between_members_as_percent_of_their_mean_size": 29.1}}}]}